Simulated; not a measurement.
{"property": "energy of slip along a plane", "host": "ZnSe", "host_structure": "zinc-blende", "slip": "slip by 1/2[1 -1 0] on (1 1 1), in the shuffle set", "condition": "10×10²⁰ free electrons per cm³", "series": ["The slip by 1/2[1 -1 0] on (1 1 1), in the shuffle set in zinc-blende ZnSe, by free carriers"], "definition": "It's the generalised stacking-fault energy: the excess over the perfect crystal, for each unit of area, as the crystal above a plane slips on that below. Its highest value is the unstable fault energy, and isn't a dislocation's Peierls barrier. On the straight path the atoms and the cell relax only along the normal. Its second half mirrors its first. On the free path they also relax sideways, at right angles to the vector. No atom relaxes along the vector, and the plane keeps its smallest cell, so a lower route may exist. The carriers have a uniform background of opposite charge in place of dopants, in the neutral crystal's lattice. The smearing weakens their binding, and a deep level can draw only on the carriers of this short cell.", "method": "r²SCAN, with plane waves and PAW, in a leaning periodic cell of 14 atoms with no vacuum, and one slip plane in its 23 Å. The learned potential PET-MAD mapped 165 shifts, up to 1.4 Å to either side of the straight path, in the unstrained neutral crystal. Its lowest route gave the free path's starts. The plane waves faded out smoothly about a cutoff of 450 eV, with Gaussian smearing of 0.1 eV, and energies are taken to zero width. It was relaxed on 9×9×1 k-points, and its energy is on 20×20×2. The DFT code's search for lower electronic states ran on each final structure, and included magnetic ones. HSE06, PBEsol and LDA repeated the highest points as single points on r²SCAN's structures, at 300, 300 and 300 eV. The structures were scaled by 0.994 for PBEsol and 0.983 for LDA, which brings the pure host to that functional's own volume. HSE06 took the coarser mesh, and its energies add r²SCAN's change from that to the finer one. There is no spin–orbit coupling, and no vibration or temperature. Neighbours are listed out to 2.99 Å, or to 1.22 times the nearest one's distance if that is more.", "known_errors": "The energy of slip hasn't been checked against measurements. Cells half as long again moved six curves' tops by 0.3% on average. A search on a wider grid, with about four times the points, found no lower unbroken path for any of 20 curves drawn at random. The effect of strain or of carriers hasn't been checked against measurements.", "geometry_r2SCAN": {"vector_in_the_printed_cells_ang": [2.003, -3.47, 0.0], "its_length_ang": 4.007, "gap_between_the_atomic_planes_ang": 2.454}, "straight_path": {"highest_energy_mJ_per_m2": {"r2SCAN": 711, "HSE06": 697, "PBEsol": 666, "LDA": 694}, "agreement": "The methods agree on the sign. They span 45, or 7% of their mean size.", "its_share_of_the_vector": 0.5, "steepest_slope_r2SCAN_GPa": 5.82, "curve_r2SCAN": {"share_of_the_vector": [0.071, 0.143, 0.214, 0.286, 0.357, 0.429, 0.5], "energy_mJ_per_m2": [24.4, 96.3, 214, 369, 532, 661, 711], "restoring_stress_GPa": [1.68, 3.34, 4.85, 5.74, 5.38, 3.34, 0.0], "expansion_along_the_normal_ang": [0.0, -0.01, -0.02, -0.03, -0.03, -0.01, 0.0], "shortest_distance_across_the_plane_ang": ["Zn–Se 2.46", "Zn–Se 2.48", "Zn–Se 2.53", "Zn–Se 2.61", "Zn–Se 2.73", "Zn–Se 2.91", "Zn–Se 3.09"]}, "at_the_highest_point_r2SCAN": {"on_the_coarser_mesh_mJ_per_m2": 717, "nearest_inequivalent_atoms": [{"element": "Zn", "height_ang": -4.51, "neighbours_ang": "1 Se at 2.430, 3 Se at 2.462", "bader_charge_e": 0.8}, {"element": "Se", "height_ang": -2.08, "neighbours_ang": "1 Zn at 2.430, 3 Zn at 2.481", "bader_charge_e": -0.82}, {"element": "Zn", "height_ang": -1.18, "neighbours_ang": "3 Se at 2.481", "bader_charge_e": 0.8}, {"element": "Se", "height_ang": 1.18, "neighbours_ang": "3 Zn at 2.464", "bader_charge_e": -0.9}, {"element": "Zn", "height_ang": 2.03, "neighbours_ang": "3 Se at 2.464, 1 Se at 2.491", "bader_charge_e": 0.79}, {"element": "Se", "height_ang": 4.52, "neighbours_ang": "3 Zn at 2.442, 1 Zn at 2.491", "bader_charge_e": -0.85}], "cell_ang": [[4.007, 0.0, 0.0], [2.003, 3.47, 0.0], [-1.002, -0.578, 22.904]], "atoms_ang": ["Se 0.000 0.000 1.211", "Zn 2.003 1.157 2.042", "Se 2.003 1.157 4.476", "Zn 4.007 2.313 5.320", "Se 4.007 2.313 7.749", "Zn 0.000 0.000 8.646", "Se 3.005 1.735 11.005", "Zn 5.009 2.892 11.855", "Se 5.009 2.892 14.346", "Zn 1.002 0.578 15.127", "Se 1.002 0.578 17.601", "Zn 3.005 1.735 18.401", "Se 3.005 1.735 20.858", "Zn 5.009 2.892 21.673"]}}, "free_path": {"highest_energy_mJ_per_m2": {"r2SCAN": 579, "HSE06": 580, "PBEsol": 532, "LDA": 546}, "agreement": "The methods agree on the sign. They span 48, or 9% of their mean size.", "its_share_of_the_vector": 0.5, "curve_r2SCAN": {"share_of_the_vector": [0.071, 0.143, 0.214, 0.286, 0.357, 0.429, 0.5, 0.571, 0.643, 0.714, 0.786, 0.857, 0.929], "energy_mJ_per_m2": [24.3, 94.9, 207, 340, 465, 551, 579, 551, 465, 340, 207, 94.9, 24.3], "restoring_stress_GPa": [1.66, 3.24, 4.47, 4.73, 3.89, 2.05, 0.0, -2.04, -3.89, -4.73, -4.47, -3.24, -1.66], "expansion_along_the_normal_ang": [0.0, -0.01, -0.03, -0.06, -0.11, -0.16, -0.18, -0.16, -0.11, -0.06, -0.03, -0.01, 0.0], "move_to_the_side_ang": [0.0, -0.04, -0.15, -0.33, -0.56, -0.75, -0.86, -0.75, -0.56, -0.33, -0.15, -0.04, 0.0], "shortest_distance_across_the_plane_ang": ["Zn–Se 2.46", "Zn–Se 2.48", "Zn–Se 2.53", "Zn–Se 2.60", "Zn–Se 2.71", "Zn–Se 2.86", "Zn–Se 3.05", "Zn–Se 2.86", "Zn–Se 2.71", "Zn–Se 2.60", "Zn–Se 2.53", "Zn–Se 2.48", "Zn–Se 2.46"]}, "at_the_highest_point_r2SCAN": {"on_the_coarser_mesh_mJ_per_m2": 589, "nearest_inequivalent_atoms": [{"element": "Zn", "height_ang": -4.39, "neighbours_ang": "1 Se at 2.418, 2 Se at 2.462, 1 Se at 2.467", "bader_charge_e": 0.81}, {"element": "Se", "height_ang": -1.97, "neighbours_ang": "1 Zn at 2.418, 1 Zn at 2.454, 2 Zn at 2.490", "bader_charge_e": -0.83}, {"element": "Zn", "height_ang": -1.08, "neighbours_ang": "1 Se at 2.454, 2 Se at 2.490", "bader_charge_e": 0.81}, {"element": "Se", "height_ang": 1.08, "neighbours_ang": "1 Zn at 2.456, 2 Zn at 2.485", "bader_charge_e": -0.92}, {"element": "Zn", "height_ang": 1.96, "neighbours_ang": "1 Se at 2.456, 2 Se at 2.485, 1 Se at 2.490", "bader_charge_e": 0.79}, {"element": "Se", "height_ang": 4.45, "neighbours_ang": "3 Zn at 2.443, 1 Zn at 2.490", "bader_charge_e": -0.85}], "cell_ang": [[4.007, 0.0, 0.0], [2.003, 3.47, 0.0], [-1.743, -1.006, 22.72]], "atoms_ang": ["Se 0.153 0.088 1.318", "Zn 2.157 1.245 2.149", "Se 2.158 1.246 4.580", "Zn 4.164 2.404 5.427", "Se 4.111 2.373 7.844", "Zn 0.082 0.047 8.733", "Se 2.421 1.398 10.898", "Zn 4.408 2.545 11.778", "Se 4.420 2.552 14.268", "Zn 0.412 0.238 15.051", "Se 0.413 0.239 17.523", "Zn 2.417 1.395 18.323", "Se 2.415 1.394 20.781", "Zn 4.418 2.551 21.596"]}}, "perfect_crystal_r2SCAN": {"space_group": "F-43m (216)", "unstrained_cell_to_which_the_indices_refer": {"a_ang": 5.667, "b_ang": 5.667, "c_ang": 5.667, "alpha": 90.0, "beta": 90.0, "gamma": 90.0}, "bulk_modulus_at_fixed_shape_and_sites_GPa": 65, "unstrained_gap_eV": 1.88, "atoms": [{"element": "Se", "neighbours_ang": "4 Zn at 2.454", "bader_charge_e": -0.85}, {"element": "Zn", "neighbours_ang": "4 Se at 2.454", "bader_charge_e": 0.81}]}, "run_times": ["r²SCAN relaxation of the perfect crystal, in the DFT code (2 atoms): 9 s on 8 vCPUs (AMD EPYC).", "a search of paths of slip on the learned potential PET-MAD (8 atoms): 24 s on 16 vCPUs (Intel Xeon).", "r²SCAN single points of the perfect crystal, in the DFT code (14 atoms): 141 s on 8 vCPUs (Intel Xeon).", "r²SCAN relaxations and single points along a slip, in the DFT code, 3 runs (14 atoms): 224 to 4,266 s each on 16 vCPUs (Intel Xeon 6975P-C).", "HSE06 single points on r²SCAN's structures, in the DFT code (14 atoms): 447 s on 16 vCPUs (AMD EPYC 9755).", "PBEsol search for the perfect crystal's volume, in the DFT code (2 atoms): 4 s on 8 vCPUs (AMD EPYC).", "PBEsol single points on r²SCAN's structures, in the DFT code (14 atoms): 152 s on 16 vCPUs (Intel Xeon 6975P-C).", "LDA search for the perfect crystal's volume, in the DFT code (2 atoms): 4 s on 8 vCPUs (AMD EPYC).", "LDA single points on r²SCAN's structures, in the DFT code (14 atoms): 218 s on 16 vCPUs (Intel Xeon 6975P-C)."]}